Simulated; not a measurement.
{"series": "Single impacts of Ar at 15 eV on a monolayer of WS₂, along the normal", "what_changes": "the aim", "about": "These values are gathered from the members' own records, and the series may have further members that aren't given here. A pair of members is compared in the methods that have both. The methods disagree on it if two put it in opposite orders, each by more than any stated margin, and it's otherwise too close to tell if one is within that margin. Signs are counted likewise. A percentage is null where the mean size is within the margin. Agreement between methods doesn't show that they're right.", "quantities": [{"quantity": "the share of its energy that the projectile takes away, in %", "methods_and_checks": ["Each value is from one trajectory of a neutral atom into a slab at rest, by Born–Oppenheimer dynamics in VASP in the functional that is named. It hasn't been checked against measurements. The periodic cells are small, which can change what leaves and the damage. Such cells were tested against much larger ones with Ar, on a learned potential. Where either cell lost an atom off its top, both lost as many in about 70%. The counts of broken bonds differed by 28% of their mean. Bonds are judged by distance."], "members": [{"member": "a point 0.1 Å from the highest W atom", "note": "In r²SCAN: The Ar is reflected, and keeps 5.40 eV (36.0% of its energy). Nothing else leaves within 525 fs. No bond is left broken or new.", "r²SCAN": 36.0}, {"member": "a point 0.1 Å from the highest atom, which is S", "note": "In r²SCAN: The Ar is reflected, and keeps 4.63 eV (30.9% of its energy). Nothing else leaves within 406 fs. No bond is left broken or new.", "r²SCAN": 30.9}, {"member": "a point 0.1 Å from the middle of the widest gap between the top atoms", "note": "In r²SCAN: The Ar is reflected, and keeps 8.21 eV (54.7% of its energy). Nothing else leaves within 177 fs. No bond is left broken or new.", "r²SCAN": 54.7}, {"member": "point 1 of an evenly scattered sequence", "note": "In r²SCAN: The Ar is reflected, and keeps 5.87 eV (39.2% of its energy). Nothing else leaves within 604 fs. No bond is left broken or new.", "r²SCAN": 39.2}]}, {"quantity": "the projectile's greatest depth beneath the host's highest atom, in Å", "methods_and_checks": ["Each value is from one trajectory of a neutral atom into a slab at rest, by Born–Oppenheimer dynamics in VASP in the functional that is named. It hasn't been checked against measurements."], "members": [{"member": "a point 0.1 Å from the highest W atom", "r²SCAN": -0.68}, {"member": "a point 0.1 Å from the highest atom, which is S", "r²SCAN": -1.25}, {"member": "a point 0.1 Å from the middle of the widest gap between the top atoms", "r²SCAN": -0.43}, {"member": "point 1 of an evenly scattered sequence", "r²SCAN": -1.12}]}, {"quantity": "the greatest kinetic energy of any of the slab's atoms, in eV", "methods_and_checks": ["Each value is from one trajectory of a neutral atom into a slab at rest, by Born–Oppenheimer dynamics in VASP in the functional that is named. It hasn't been checked against measurements."], "members": [{"member": "a point 0.1 Å from the highest W atom", "r²SCAN": 2.22}, {"member": "a point 0.1 Å from the highest atom, which is S", "r²SCAN": 5.25}, {"member": "a point 0.1 Å from the middle of the widest gap between the top atoms", "r²SCAN": 1.13}, {"member": "point 1 of an evenly scattered sequence", "r²SCAN": 4.32}]}, {"quantity": "the potential energy at the step with the greatest force on the projectile, in eV", "methods_and_checks": ["Single points in VASP on structures from one r²SCAN trajectory for each member, counted from the slab at rest and the projectile far away. All the methods share those structures, and what an impact leaves is partly chance, so their agreement doesn't make a jump between members a trend. No such energy has been checked against a measurement."], "members": [{"member": "a point 0.1 Å from the highest W atom", "r²SCAN": 9.35, "r²SCAN+rVV10": 9.17, "PBEsol": 8.43, "RPBE": 9.71, "HSE06": 9.25}, {"member": "a point 0.1 Å from the highest atom, which is S", "r²SCAN": 7.77, "r²SCAN+rVV10": 7.61, "PBEsol": 7.2, "RPBE": 8.08}, {"member": "a point 0.1 Å from the middle of the widest gap between the top atoms", "r²SCAN": 8.64, "r²SCAN+rVV10": 8.45, "PBEsol": 7.72, "RPBE": 9.09, "HSE06": 8.49}, {"member": "point 1 of an evenly scattered sequence", "r²SCAN": 7.35, "r²SCAN+rVV10": 7.19, "PBEsol": 6.78, "RPBE": 7.69}], "agreement": {"margin": 0.2, "all methods": {"on_each_member's_sign": {"agree": 4, "disagree": 0}, "on_each_pair's_order": {"agree": 6, "disagree": 0}}, "r²SCAN+rVV10 against r²SCAN": {"on_each_member's_sign": {"agree": 4, "disagree": 0}, "on_each_pair's_order": {"agree": 6, "disagree": 0}, "mean_difference": -0.172, "mean_absolute_difference_as_percent_of_the_mean_size": 2.1, "mean_absolute_difference_in_changes_between_members_as_percent_of_their_mean_size": 1.6}, "PBEsol against r²SCAN": {"on_each_member's_sign": {"agree": 4, "disagree": 0}, "on_each_pair's_order": {"agree": 6, "disagree": 0}, "mean_difference": -0.745, "mean_absolute_difference_as_percent_of_the_mean_size": 9.0, "mean_absolute_difference_in_changes_between_members_as_percent_of_their_mean_size": 20.4}, "RPBE against r²SCAN": {"on_each_member's_sign": {"agree": 4, "disagree": 0}, "on_each_pair's_order": {"agree": 6, "disagree": 0}, "mean_difference": 0.365, "mean_absolute_difference_as_percent_of_the_mean_size": 4.4, "mean_absolute_difference_in_changes_between_members_as_percent_of_their_mean_size": 6.4}, "HSE06 against r²SCAN": {"on_each_member's_sign": {"agree": 2, "disagree": 0}, "on_each_pair's_order": {"agree": 1, "disagree": 0}, "mean_difference": -0.125, "mean_absolute_difference_as_percent_of_the_mean_size": 1.4, "mean_absolute_difference_in_changes_between_members_as_percent_of_their_mean_size": 7.0}}}]}